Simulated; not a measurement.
{"reaction": "Sc(OH)Br2 + H2O → Sc(OH)2Br + HBr", "what": "Protolysis in the gas: the OH of H2O takes the place of Br on Sc, and that leaves with its H.", "about": "One reaction of two uncharged molecules in the gas. The first is a precursor for atomic layer or chemical vapour deposition, a fragment of one or the product of its earlier exchanges, and the other a co-reactant, etchant, by-product or radical that it may meet. Such reactions run where doses overlap, and are only analogues of those on a surface. The reaction was listed by rule, so the same pair may react faster in another way, and its molecules may never have been made. Each is taken as a monomer, though some, such as BH3 and many of Al's, dimerise. Formulas show which atoms are joined, and no multiple bonds.", "method": {"program": "PySCF 2.15.1, in Gaussian basis sets with density fitting. Elements beyond Kr have scalar-relativistic core potentials, and lighter ones no relativity.", "search": "The learned potential OrbMol-v2 searched each molecule's shapes, conformers and spins. It sought the path from random guesses with the bonds half made, and by drawing the free molecules together, and followed each saddle down on both sides. Isomers of one complex are taken to interconvert freely.", "structures": "The lowest few forms of each molecule and the lowest path's saddles were relaxed in ωB97X-D3(BJ), in def2-TZVP with def2-SVP on C and H. So were that path's intermediates, and the reactants' complex and the deepest one where the potential binds them by over 34 kJ/mol, in one whole spin. That functional also gave the harmonic vibrations (by finite differences), the dipoles, the Mayer bond orders and the Hirshfeld charges, whose free atoms are spherical, spin-restricted Hartree–Fock ones.", "energies": "Single points on those structures in def2-TZVPD, with no counterpoise correction. ωB97M-V is the main method, and each molecule has the spin that is lowest in it. Open shells are unrestricted, and so is a singlet saddle, pair's complex or molecule with a partly filled d shell, where ωB97X-D3(BJ) finds that lower. Those states were tested for stability only in that functional, from which the others start. The d⁰ molecules of Cr, Ru and Os were tested too, unless a doubt says otherwise, but are taken as open shells only where all four functionals prefer that by 8 kJ/mol or more, since exact exchange favours it. Other singlet molecules are restricted and untested. r²SCAN has no exact exchange, and usually puts barriers too low. Spin–orbit coupling is left out, but for the levels of free O, OH and halogen atoms, which are from separate first-order PBE0 runs in our DFT code.", "CCSD(T)": "On restricted Hartree–Fock orbitals with a frozen core, in def2-TZVPP, plus MP2's change on going to def2-QZVPP. It isn't extrapolated to a complete basis. Transition metals' outer s and p shells, and the d shells of Ga to Br and In to I, are correlated in these valence bases with no counterpoise correction, which overbinds their saddles and complexes (by up to 26 kJ/mol, or 39%, in a few tests in MP2).", "thermal_terms": "Ideal gases at 1 bar, of rigid rotors with unscaled harmonic vibrations, each in one conformer. The entropy of modes under about 100 cm⁻¹ is damped by Grimme's formula. All the methods share these terms.", "rates": "Transition-state theory from the free reactants over each saddle, with Eckart's tunnelling. That is in series with their meeting, as hard spheres 5 Å across, and with the products' parting, by detailed balance with such a meeting (or for a single product, with its falling apart at kT/h). They're forward rates, in the limit of high pressure, with any complex in a steady state. An error of 10 kJ/mol changes one eightfold at 300 °C. The shared entropies' error can be tenfold too, and isn't in the spread."}, "known_errors": ["Against measurements on small molecules, ωB97M-V missed three of our five marks. Its reaction enthalpies are off by 7 kJ/mol on average (8%) in 27 cases with no transition metal, which passed, and by 20 (24%) in 14 with one, which missed. Its 16 rates of abstraction are off threefold on average, which passed. Its 12 other rates are off twentyfold, and their changes between like cases by 106%, which missed. The worst are its only two of transition metals: Ti(NMe2)4 with NH3 is ten million times too slow, for no known reason, and Fe(CO)4 with H2, which changes spin, 20,000 times too fast. Its 20 activation energies are off by 7 kJ/mol (42%), which missed. In that order CCSD(T), which lacks that Ti case, is off by 6%, 16%, elevenfold, eightfold and 21%. Four more cases have no calculated rate. Nearly all the rates are of silanes and germanes, and none is of Mo, W, Ru, Rh or Ir, nor of an exchange between centres, a silylation, an addition to an oxo or a transfer of O.", "In 47 random cases with a rate, most of them small, a separate search from other random starts gave one over ten times higher in 1 (2%), by 300,000 times, and over ten times lower in 2.", "DFT refines only the potential's lowest saddle for a stage, unless that fails. "], "molecules": {"Sc(OH)Br2": {"spin": "singlet", "reacting_bonds": ["Sc–Br 2.44 Å, order 1.02"], "charges_e": ["Sc +0.69"], "dipole_D": 3.24, "symmetry_number": 2}, "H2O": {"spin": "singlet", "reacting_bonds": ["H–O 0.96 Å, order 1.00"], "dipole_D": 2.05, "symmetry_number": 2}, "Sc(OH)2Br": {"spin": "singlet", "reacting_bonds": ["Sc–O 1.85 Å, order 0.98"], "charges_e": ["Sc +0.78"], "dipole_D": 3.92, "symmetry_number": 2}, "HBr": {"spin": "singlet", "reacting_bonds": ["H–Br 1.42 Å, order 0.99"], "dipole_D": 0.95, "symmetry_number": 1}}, "reaction_enthalpy_at_298_K_kJ_mol": {"ωB97M-V": 33.2, "PW6B95-D3(BJ)": 37.6, "PBE0-D3(BJ)": 41.1, "r²SCAN-D4": 37.7, "CCSD(T)": 36.1, "range": "7.9 kJ/mol, 21% of their mean size", "signs": "agree"}, "of_which_zero_point_kJ_mol": -9.4, "reaction_entropy_at_298_K_J_mol_K": 2.9, "ωB97M-V_reaction_free_energy_at_1_bar_kJ_mol": {"100 °C": 31.8, "200 °C": 30.9, "300 °C": 29.8, "400 °C": 28.5}, "paths": [{"whole_spin": "singlet", "tries": 72, "path": "The lowest found. A lower one may exist.", "stages": [{"no_barrier": "On the potential the free products can fall together into the reactants' complex with no barrier. ωB97X-D3(BJ) single points at 19 places on that approach, from +0 to -182 kJ/mol over those molecules in their lowest spins, show none over 4 kJ/mol, though one between two of them wouldn't show, and that functional and basis tend to bind more than ωB97M-V does."}], "lowest_complexes_found": [{"what": "the reactants' complex", "enthalpy_over_the_free_reactants_at_298_K_kJ_mol": {"ωB97M-V": -114.0, "PW6B95-D3(BJ)": -108.6, "PBE0-D3(BJ)": -111.0, "r²SCAN-D4": -113.2, "range": "5.4 kJ/mol, 5% of their mean size", "signs": "agree"}, "entropy_at_298_K_J_mol_K": -132.5, "parting": ["Sc–Br 2.48 Å, order 0.93", "H–O 0.97 Å, order 0.94"], "forming": ["Sc–O 2.21 Å, order 0.36", "H–Br 3.02 Å, order 0.00"], "charge_on_the_first_reactants_atoms_e": -0.25}]}], "rates": {"no_saddle": "The methods enter only by the reaction's free energy, so their agreement says nothing of the rate's error.", "°C": [100, 200, 300, 400], "log10_rate_constant_cm3_per_molecule_and_s": {"ωB97M-V": [-14.0, -12.9, -12.1, -11.6], "PW6B95-D3(BJ)": [-14.6, -13.4, -12.5, -11.9], "PBE0-D3(BJ)": [-15.1, -13.8, -12.9, -12.2], "r²SCAN-D4": [-14.6, -13.4, -12.6, -12.0], "CCSD(T)": [-14.4, -13.2, -12.4, -11.8], "range": [1.1, 0.9, 0.8, 0.6]}, "ωB97M-V_log10_chance_per_collision": [-4.7, -3.7, -3.0, -2.5], "ωB97M-V_limited_at_300_°C_by": "the products' parting, so this is only a ceiling, and the need to line up can make the real rate far lower"}, "doubts": ["Some of these results are doubtful; see the notes after them."], "notes_on_the_results": {"doubts": ["At 100 °C and 1 bar a complex's free energy in ωB97M-V is 64 kJ/mol under both the free reactants' and the products'. So once collisions have cooled it the pair can be held there, and the products may come far more slowly than this rate, which counts only free reactants."]}, "run_times": ["search over shapes, conformers and spins, with the learned potential OrbMol-v2, 4 runs (2 to 6 atoms): 13 to 19 s each on 4 vCPUs (AMD EPYC, Intel Xeon).", "ωB97X-D3(BJ) relaxations and vibrations, and single points in four functionals, in PySCF, 2 runs (5 to 6 atoms): 109 to 139 s each on 8 vCPUs (AMD EPYC).", "ωB97X-D3(BJ) relaxations and vibrations, and single points in four functionals, in PySCF, 2 runs (2 to 3 atoms): 10 to 18 s each on 4 vCPUs (AMD EPYC).", "search for a reaction's path, with the learned potential OrbMol-v2 (8 atoms): 211 s on 16 vCPUs (AMD EPYC).", "ωB97X-D3(BJ) single points along a path, in PySCF (8 atoms): 228 s on 8 vCPUs (AMD EPYC).", "ωB97X-D3(BJ) relaxation of a complex, its vibrations, and single points in four functionals, in PySCF (8 atoms): 375 s on 8 vCPUs (AMD EPYC).", "CCSD(T) in a triple-zeta basis, and MP2 in that and a quadruple-zeta one, in PySCF, 2 runs (5 to 6 atoms): 340 to 380 s each on 8 vCPUs (AMD EPYC).", "CCSD(T) in a triple-zeta basis, and MP2 in that and a quadruple-zeta one, in PySCF, 2 runs (2 to 3 atoms): 5 to 6 s each on 4 vCPUs (AMD EPYC)."]}